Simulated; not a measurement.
{"property": "local vibrational modes of a defect", "host": "SiGe, ordered as zinc blende (the real alloy is random)", "formula": "SiGe", "defect": "B on a site of Ge", "symbol": "B_Ge", "charge": "-1", "space_group_of_the_host": "F-43m", "series": ["Local modes of an atom on a site of Ge in SiGe, ordered as zinc blende (the real alloy is random)", "Local modes of B_Ge in SiGe, ordered as zinc blende (the real alloy is random), by charge", "Local modes of B_Ge(-1) across hosts"], "method": "Every value is calculated by DFT, and not measured, in the plane-wave PAW program VASP 6.6.1, and is in the meta-GGA r²SCAN unless it's under another method's name. The cell has 64 sites, on the lattice of r²SCAN in our DFT code, with a shifted 2×2×2 k-mesh, a cutoff of 500 eV and the PAW files B_GW, Ge_d and Si. Its charge has a uniform background, and its forces no correction for that. Each run began with a rough one in PBEsol, from neutral atoms, whose mismatch in charge can set off a BRMIX warning there. The form and spin that it starts from were the lowest at this charge in HSE06, in a search of many sites, shapes and spins in our DFT code, on an earlier build, in which this charge is stable for some Fermi levels. That leaves out states whose carrier spreads into the host's bands. Such a search misses a lower form in about 4% of cases. r²SCAN relaxed that start, and moved the light atom (B#1) by ±0.02 Å along three axes. The other force constants began as the perfect supercell's in r²SCAN, with guessed springs for new bonds. Those that a local mode needs were then calculated, by further moves along it, until at least 95% of it lay along calculated moves. That analysis is by our own code. To compare methods, r²SCAN, the screened hybrid HSE06 and the GGAs PBEsol and RPBE were each set to relax the defect in a cell of 64 sites with one k-point, and to move it there along the highest of those modes, up to three (only the highest of a degenerate set), allowing for a small change in their shape. All keep that one lattice. Each method's own would change its values. There is no dispersion term, spin–orbit coupling, temperature or zero-point expansion of the lattice.", "lab_check": "For modes of heavier atoms, r²SCAN passed a check against 45 measured lines in semiconductors, with none in an oxide. It found no mode for one. Its harmonic values of the rest were 2.0% off on average and 9% at worst, and its changes between defects in one host were 8% off, with the right sign in 269 of the 270 that were over 3%. HSE06 was about 2% off, and PBEsol and RPBE 3 to 4% too low. Over both H and heavier atoms, 45 isotope shifts were 4.6% off. Most of the measured lines were read in abstracts, reviews and tables, and no mode in a gap of the host's bands was among them.", "known_error": "No larger cell was tried in this host. In silicon, a cell of this size with this k-mesh mostly gave wavenumbers up to 3% lower than one of 216 sites, and another structure for H beside Pt or Ag. Harder PAW files at 950 eV changed 115 defects' modes by 0.5% on average and 7% at most. Moving every atom changed three defects' by at most 0.2%. A mode near a band's edge can count as local in one cell and not in another, and one can be missed if it's weakly localised, above all in a gap, or if it lies mostly on a displaced neighbour. Under 1,000 cm⁻¹ HSE06's values, which come from its forces, are now and then rough. ", "definitions": "A local mode here lies outside the perfect crystal's phonon bands (over 1% above their top, or in a gap and 2.5% clear of them), and has at least 30% of its kinetic energy on the light atoms and their neighbours. The defect's other atoms may have modes of their own, which are given apart, and only where they were calculated and lie over 2% above the bands. The point group is that of the atoms within about 3 Å of the defect, to 0.05 Å. Modes that it makes degenerate are given as one, at their mean, since the cell's shape and its k-points can split them, and can lower the point group too. Wavenumbers are harmonic unless they're called anharmonic, and are for each element's commonest isotope. Whether a mode shows in infrared absorption or Raman scattering isn't calculated. A light atom's force constants and own wavenumbers are with every other atom held, along its three principal axes, and aren't lines of a spectrum. Its quartiles are those of the wavenumbers among which its kinetic energy along that axis is shared once all atoms move. Inside the host's bands these are rough, since they rest mostly on the perfect crystal's force constants, and are no sharp lines. A small v is a vacancy.", "notes": ["The perfect host's force constants were calculated with the PAW file Ge_d_GW in place of Ge_d."], "structure_in_r²SCAN": {"shape": "One B lies on a 4-fold site of Ge, with 4 Si at 2.10 Å.", "point_group": "Td", "atoms_Å": {"B#1": "0.000 0.000 0.000", "Si#2": "-1.213 -1.214 1.213", "Si#3": "1.214 -1.213 -1.213", "Si#4": "1.214 1.213 1.213", "Si#5": "-1.213 1.213 -1.214", "Ge#6": "-2.718 2.718 -0.014", "Ge#7": "-2.718 -2.719 0.013", "Ge#8": "2.719 2.718 0.014"}, "largest_force_left_eV/Å": 0.003}, "electrons_in_r²SCAN": {"net_spin_μB": 0, "least_gap_within_one_spin_at_the_k_point_eV": 1.4, "energies_of_other_net_spins_above_it_unrelaxed_with_64_sites_and_one_k_point_eV": {"2 μB": 1.3}}, "top_of_the_host's_phonon_bands_in_r²SCAN": "416 cm⁻¹, from the force constants of a perfect cell of 216 sites.", "local_modes": [{"r²SCAN_wavenumber_cm⁻¹": 591, "degeneracy": 3, "split_in_this_cell_into_cm⁻¹": [591, 591, 591], "lies": "42% above the host's phonon bands", "shares_of_its_kinetic_energy": {"B#1": 0.81, "Si#2": 0.05, "Si#3": 0.05, "Si#4": 0.05, "Si#5": 0.05}, "isotopes_in_r²SCAN": [{"change": "¹⁰B in place of ¹¹B at B#1", "wavenumber_cm⁻¹": 614, "shift_cm⁻¹": 23.4}], "by_method_with_64_sites_and_one_k_point_cm⁻¹": {"r²SCAN": 602, "HSE06": 615, "PBEsol": 603, "RPBE": 610}, "methods'_range_as_%_of_their_mean": 2.2}, {"r²SCAN_wavenumber_cm⁻¹": 289, "degeneracy": 3, "split_in_this_cell_into_cm⁻¹": [290, 289, 287], "lies": "in the gap between the host's phonon bands, from 244 to 345 cm⁻¹", "shares_of_its_kinetic_energy": {"Si#5": 0.13, "B#1": 0.13, "Si#3": 0.13, "Si#2": 0.13, "Si#4": 0.13, "Ge#6": 0.02, "Ge#7": 0.02, "Ge#8": 0.02}, "isotopes_in_r²SCAN": [{"change": "¹⁰B in place of ¹¹B at B#1", "wavenumber_cm⁻¹": 290, "shift_cm⁻¹": 1.7}], "by_method_with_64_sites_and_one_k_point_cm⁻¹": {"r²SCAN": 289, "HSE06": 293, "PBEsol": 281, "RPBE": 286}, "methods'_range_as_%_of_their_mean": 4.2}], "light_atoms_in_r²SCAN": [{"atom": "B#1", "neighbours_Å": {"Si#5": 2.101, "Si#2": 2.101, "Si#4": 2.101, "Si#3": 2.101}, "principal_axes": [{"axis": "-0.94 -0.33 -0.10", "force_constant_eV/Å²": 12.0, "own_wavenumber_cm⁻¹": 544, "quartiles_cm⁻¹": [590, 590, 590]}, {"axis": "0.08 -0.49 0.87", "force_constant_eV/Å²": 12.0, "own_wavenumber_cm⁻¹": 544, "quartiles_cm⁻¹": [590, 590, 590]}, {"axis": "-0.33 0.81 0.49", "force_constant_eV/Å²": 12.0, "own_wavenumber_cm⁻¹": 544, "quartiles_cm⁻¹": [590, 590, 590]}]}], "bonds_by_method_with_64_sites_and_one_k_point_Å": {"mean from B#1 to Si#5, Si#2, Si#4 and Si#3": {"r²SCAN": 2.101, "HSE06": 2.097, "PBEsol": 2.09, "RPBE": 2.088}}, "host_crystal": {"primitive_cell_Å": ["2.7734 -2.7734 0.0000", "-2.7734 0.0000 -2.7734", "2.7734 2.7734 0.0000"], "supercell_matrices": {"64 sites": [[2, 4, 2], [2, 0, 2], [2, 0, -2]]}}, "run_times": ["r²SCAN relaxation, force constants and local modes, in VASP, in the small cell, on a 2×2×2 k-mesh (64 atoms): 4,089 s on 32 vCPUs (AMD EPYC).", "r²SCAN relaxation and displacements, in VASP, in the small cell (64 atoms): 533 s on 16 vCPUs (AMD EPYC).", "HSE06 relaxation and displacements, in VASP, in the small cell (64 atoms): 1,350 s on 32 vCPUs (AMD EPYC).", "PBEsol relaxation and displacements, in VASP, in the small cell (64 atoms): 315 s on 16 vCPUs (AMD EPYC).", "RPBE relaxation and displacements, in VASP, in the small cell (64 atoms): 340 s on 16 vCPUs (AMD EPYC).", "r²SCAN single point at another spin, in VASP, in the small cell (64 atoms): 121 s on 16 vCPUs (AMD EPYC)."]}